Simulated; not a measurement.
{"subject": "Segregation of V to the Σ3 (111)[1-10] symmetric tilt boundary of Mo (bcc)", "series": ["Guests at the Σ3 (111)[1-10] symmetric tilt boundary of Mo (bcc), in which the guest changes", "V at the grain boundaries of Mo (bcc), in which the boundary changes", "V at the Σ3 (111)[1-10] symmetric tilt boundary of bcc metals, in which the host changes"], "method": "Plane-wave PAW r²SCAN, at a cutoff of 450 eV, with no spin–orbit coupling, zero-point energy or entropy. The periodic cell has 120 sites and one guest for every 0.69 nm² of the boundary, 8.9 Å from its images. Its size is fixed, and its second boundary, whose atoms are held, is 13.9 Å away. The learned potential PET-MAD proposed forms at the boundary from 24 starts. r²SCAN relaxed 7 of those forms, mostly the likeliest to be lowest. The perfect crystal, in a cell of 128 sites, was searched likewise. The starts had the guest both on sites and in holes, and an atom that it replaces goes to the perfect crystal. The boundary has more symmetry than the whole cell, so some of the forms that were relaxed may be near copies. Only the lowest of any that match is listed. A guest beside a vacancy wasn't tried, and a large one may lie lower there. Relaxations ran to 0.015 eV/Å, looser than the program's default, on 6 k-points with a Gaussian smearing of 0.25 eV. Each energy is a single point on 30 k-points, at a smearing of 0.15 eV, with a search for lower electronic states, extrapolated to no smearing. In those the program solves a few k-points and interpolates to the rest, which isn't its default, and the search's trials take a coarser mesh. The other cells' meshes are about as dense. The other methods are such single points on r²SCAN's lowest structures, scaled to their own volume of Mo: PBEsol (360 eV, lengths × 0.9932) and RPBE (360 eV, lengths × 1.008). Neighbours are an element's atoms up to 1.25 times as far as its nearest. A segregation energy is a form's energy less that of the guest's lowest form in the perfect crystal, so a negative one means that the boundary binds it. Whether the guest would dissolve or precipitate isn't tested.", "known_errors": "In our tests on 14 cases in metals, twice the area moved the lowest segregation energy by 0.04 eV on average (6% of the mean size, and at most 0.20 eV), and the change in the work of separation by 0.05 eV on average (5% of the mean size, and at most 0.39 eV). Harder searches on other potentials found a form over 0.05 eV lower, in the bulk or at the boundary, in none of 40 random cases, and on the faces in 1 of 40.", "lab_check": "This sort missed its lab check, of segregation energies in metals. Differences between guests' enthalpies in one metal were off by 0.43 eV, or 139% of their measured size. The median of three of our higher-energy boundaries stood for a polycrystal. Ours is the lowest site's energy at 0 K, while a measurement is made hot, and averages over many sites.", "clean_boundary": {"method": "r²SCAN", "crystal": "bcc", "sigma": 3, "disorientation_deg": 60.0, "energy_J_m2": 2.026, "excess_volume_A": 0.26, "work_of_separation_J_m2": 4.41, "roomiest_hole_radius_A": 2.1, "roomiest_hole_radius_in_the_bulk_A": 1.76, "repeat_in_coincidence_cells": 1, "found_by": "A search of 2,861 trials on interatomic potentials, ranked by the learned PET-MAD, varied the grains' slide, the boundary's number of atoms and its repeat, at the crystal's composition. r²SCAN relaxed the lowest candidates, and this is the lowest of those that ended soundly, or the simplest that ties with it. Another form lies within 3% of its energy."}, "in_the_perfect_crystal": [{"form": "in place of Mo", "r²SCAN": {"site_without_the_guest": {"neighbours": "14 Mo at a mean 2.91 Å", "Voronoi_volume_A3": 15.6}, "guest_to_neighbours_A": {"Mo": [2.71, 2.71, 2.71, 2.71, 2.71, 2.71, 2.71, 2.71, 3.14, 3.14, 3.14, 3.14, 3.14, 3.14]}, "guest_Voronoi_volume_A3": 15.4, "largest_move_of_the_host_A": 0.02, "guest_Bader_charge_e": 0.74, "guest_Hirshfeld_moment_muB": 0.0}, "PBEsol": {"guest_Hirshfeld_moment_muB": 0.0}, "RPBE": {"guest_Hirshfeld_moment_muB": 0.0}}], "at_the_boundary": [{"form": "in place of Mo, 1.2 Å from the plane (the tightest site)", "r²SCAN": {"site_without_the_guest": {"neighbours": "10 Mo at a mean 2.77 Å", "Voronoi_volume_A3": 15.4}, "guest_to_neighbours_A": {"Mo": [2.39, 2.49, 2.61, 2.61, 2.62, 2.72, 2.88, 2.97]}, "guest_Voronoi_volume_A3": 14.7, "largest_move_of_the_host_A": 0.12, "guest_Bader_charge_e": 0.53, "guest_Hirshfeld_moment_muB": 0.0, "segregation_energy_eV": -0.01}, "PBEsol": {"guest_Hirshfeld_moment_muB": 0.0}, "RPBE": {"guest_Hirshfeld_moment_muB": 0.0}}, {"form": "in place of Mo, 1.2 Å from the plane", "r²SCAN": {"site_without_the_guest": {"neighbours": "10 Mo at a mean 2.76 Å", "Voronoi_volume_A3": 15.4}, "guest_to_neighbours_A": {"Mo": [2.39, 2.49, 2.61, 2.61, 2.62, 2.74, 2.84]}, "guest_Voronoi_volume_A3": 14.7, "largest_move_of_the_host_A": 0.12, "guest_Bader_charge_e": 0.53, "guest_Hirshfeld_moment_muB": 0.0, "segregation_energy_eV": -0.01}}, {"form": "in place of Mo, 3.8 Å from the plane", "r²SCAN": {"site_without_the_guest": {"neighbours": "14 Mo at a mean 2.90 Å", "Voronoi_volume_A3": 15.4}, "guest_to_neighbours_A": {"Mo": [2.53, 2.7, 2.7, 2.71, 2.72, 2.72, 2.72, 2.73, 3.12, 3.12, 3.12, 3.16]}, "guest_Voronoi_volume_A3": 15.1, "largest_move_of_the_host_A": 0.05, "guest_Bader_charge_e": 0.74, "guest_Hirshfeld_moment_muB": 0.0, "segregation_energy_eV": 0.07}}, {"form": "in place of Mo, 3.8 Å from the plane", "r²SCAN": {"site_without_the_guest": {"neighbours": "14 Mo at a mean 2.90 Å", "Voronoi_volume_A3": 15.4}, "guest_to_neighbours_A": {"Mo": [2.52, 2.7, 2.7, 2.71, 2.72, 2.72, 2.72, 2.73, 3.11, 3.12, 3.13]}, "guest_Voronoi_volume_A3": 15.1, "largest_move_of_the_host_A": 0.05, "guest_Bader_charge_e": 0.74, "guest_Hirshfeld_moment_muB": 0.0, "segregation_energy_eV": 0.07}}, {"form": "in place of Mo, 2.9 Å from the plane", "r²SCAN": {"site_without_the_guest": {"neighbours": "14 Mo at a mean 2.90 Å", "Voronoi_volume_A3": 15.7}, "guest_to_neighbours_A": {"Mo": [2.69, 2.71, 2.72, 2.72, 2.72, 2.73, 2.74, 2.83, 3.04, 3.04, 3.04, 3.13, 3.13, 3.13]}, "guest_Voronoi_volume_A3": 15.4, "largest_move_of_the_host_A": 0.05, "guest_Bader_charge_e": 0.78, "guest_Hirshfeld_moment_muB": 0.0, "segregation_energy_eV": 0.16}}, {"form": "in place of Mo, on the plane (the roomiest site)", "r²SCAN": {"site_without_the_guest": {"neighbours": "14 Mo at a mean 3.00 Å", "Voronoi_volume_A3": 18.1}, "guest_to_neighbours_A": {"Mo": [2.71, 2.72, 2.83, 2.84, 2.84, 2.87, 2.97, 2.98, 3.08, 3.09, 3.18, 3.21, 3.3, 3.32]}, "guest_Voronoi_volume_A3": 17.9, "largest_move_of_the_host_A": 0.03, "guest_Bader_charge_e": 0.8, "guest_Hirshfeld_moment_muB": 1.18, "segregation_energy_eV": 0.42}}], "lowest_form": {"segregation_energy_eV": {"r²SCAN": -0.01, "PBEsol": 0.0, "RPBE": 0.04}, "agreement": "In r²SCAN, PBEsol and RPBE the value is within 0.05 eV of zero."}, "cohesion": {"method": "The cell is parted at the weakest cut that was found for the clean boundary (others may be as weak) by 13 Å of vacuum, with a dipole correction, and relaxed. The change in the work of separation is the guest's energy on the faces less that in its lowest form at the boundary (Rice and Wang's measure), so a positive one strengthens it and a negative one embrittles it. This is ideal brittle parting, with no plasticity, and it matters only as far as the guest gathers there. r²SCAN relaxed 4 of the potential's forms on the faces.", "lab_check": "This sort passed its lab check, of the sign of a guest's effect on cohesion in metals. Most of those measurements are loose, and the size of the change is unchecked.", "with_the_guest_in_its_lowest_form_on_or_just_under_either_face": {"form": "in place of Mo, 2.5 Å beneath the outermost plane of a face", "r²SCAN": {"site_without_the_guest": {"neighbours": "8 Mo at a mean 2.71 Å", "Voronoi_volume_A3": 15.3}, "guest_to_neighbours_A": {"Mo": [2.38, 2.72, 2.72, 2.72, 2.73, 2.73, 2.73, 2.73]}, "guest_Voronoi_volume_A3": 14.9, "largest_move_of_the_host_A": 0.07, "guest_Bader_charge_e": 0.79, "guest_Hirshfeld_moment_muB": 0.0, "change_in_work_function_eV": 0.02, "segregation_energy_eV": 0.0}, "PBEsol": {"guest_Hirshfeld_moment_muB": 0.0}, "RPBE": {"guest_Hirshfeld_moment_muB": 0.0}, "change_in_work_of_separation_eV_per_guest": {"r²SCAN": 0.02, "PBEsol": 0.0, "RPBE": -0.03}, "at_this_coverage": {"r²SCAN": {"J_m2": 0.0, "percent_of_the_clean_work": 0.1}}, "agreement": "In r²SCAN, PBEsol and RPBE the value is within 0.05 eV of zero."}, "with_the_guest_left_where_that_cut_finds_it": {"form": "in place of Mo, in the outermost plane of a face", "r²SCAN": {"site_without_the_guest": {"neighbours": "7 Mo at a mean 2.76 Å"}, "guest_to_neighbours_A": {"Mo": [2.44, 2.68, 2.68, 2.68, 2.92, 2.92, 2.93]}, "largest_move_of_the_host_A": 0.03, "guest_Bader_charge_e": 0.52, "guest_Hirshfeld_moment_muB": 1.36, "change_in_work_function_eV": 0.0, "segregation_energy_eV": 0.21}, "PBEsol": {"guest_Hirshfeld_moment_muB": 0.0}, "RPBE": {"guest_Hirshfeld_moment_muB": 0.0}, "change_in_work_of_separation_eV_per_guest": {"r²SCAN": 0.23, "PBEsol": 0.17, "RPBE": 0.17}, "at_this_coverage": {"r²SCAN": {"J_m2": 0.05, "percent_of_the_clean_work": 1.2}}, "agreement": "The methods agree on the sign. In r²SCAN, PBEsol and RPBE it raises the work of this parting, which isn't the easiest. They span 0.06 eV, or 26% of the largest."}}, "structure": {"about": "The lowest form at the boundary, relaxed in r²SCAN, in Å, from the guest outwards. The boundary is normal to z.", "cell": [[8.912, 0.0, 0.0], [4.456, 7.718, 0.0], [0.0, 0.0, 27.811]], "atoms": "V 0.00 0.00 0.00; Mo 0.11 -0.27 2.37; Mo 0.00 -0.01 -2.49; Mo -2.20 1.26 -0.62; Mo 2.20 1.27 -0.61; Mo 0.00 -2.55 -0.61; Mo 0.05 2.41 1.27; Mo -2.16 -1.42 1.27; Mo 2.28 -1.42 1.27; Mo -2.22 -1.28 -1.56; Mo 2.22 -1.28 -1.56; Mo 0.00 2.57 -1.56; Mo -2.12 1.01 3.18; Mo 2.34 1.01 3.17; Mo 0.11 -2.85 3.16; Mo 0.00 -2.57 -3.39; Mo 2.23 1.29 -3.39; Mo -2.23 1.29 -3.39; Mo 2.23 3.86 0.07; Mo 4.45 0.00 0.07; Mo 0.12 2.28 4.12; Mo -2.11 3.57 2.48; Mo -2.10 -1.57 4.11; Mo 2.34 3.57 2.49; Mo 2.33 -1.57 4.11; Mo 2.23 -1.28 -4.29; Mo -2.23 -1.28 -4.29; Mo 0.00 2.58 -4.29; Mo -4.34 -0.29 2.48; Mo 0.11 -0.28 5.01; Mo 2.23 3.85 -2.49; Mo -2.23 3.85 -2.49; Mo -4.46 -0.01 -2.50; Mo -4.45 -2.58 -0.62; Mo 0.00 0.00 -5.21; Mo 4.51 2.43 1.26; Mo 4.45 2.58 -1.56; Mo -4.34 -2.85 3.18; Mo -4.46 -2.57 -3.39; Mo -2.11 1.00 5.94; Mo 2.34 1.00 5.94; Mo -2.12 3.59 5.05; Mo 4.57 2.29 4.12; Mo 0.12 -2.85 5.94; Mo 2.34 3.58 5.05; Mo 2.23 1.28 -6.12; Mo -2.23 1.28 -6.12; Mo 0.00 -2.57 -6.12; Mo -4.34 -0.28 5.05; Mo 4.45 2.58 -4.29; Mo 2.23 3.86 -5.21; Mo 4.45 0.00 -5.22; Mo 0.12 2.29 6.84; Mo -2.11 -1.56 6.84; Mo 2.34 -1.56 6.84; Mo 0.00 2.57 -7.04; Mo 2.23 -1.29 -7.04; Mo -2.23 -1.29 -7.04; Mo 6.68 3.85 0.07; Mo 0.11 -0.28 7.76; Mo -4.34 -2.85 5.94; Mo 0.00 0.00 -7.94; Mo -4.46 -2.57 -6.12; Mo 4.57 2.29 6.84; Mo 4.45 2.57 -7.04; Mo -2.11 3.58 7.77; Mo 2.34 3.58 7.77; Mo -4.34 -0.28 7.77; Mo -2.11 1.01 8.67; Mo 2.34 1.01 8.67; Mo 4.46 0.00 -7.95; Mo 2.23 3.86 -7.95; Mo 0.11 -2.85 8.67; Mo -2.22 1.28 -8.84; Mo 2.23 1.28 -8.84; Mo 0.00 -2.58 -8.84; Mo 6.68 3.86 -5.22; Mo 0.12 2.29 9.59; Mo -2.11 -1.57 9.59; Mo 2.34 -1.57 9.59; Mo 0.00 2.57 -9.77; Mo 2.23 -1.29 -9.77; Mo -2.23 -1.29 -9.77; Mo -4.34 -2.85 8.67; Mo -4.45 -2.58 -8.84; Mo 0.11 -0.28 10.50; Mo 0.00 -0.01 -10.72; Mo 4.57 2.29 9.59; Mo 4.46 2.57 -9.77; Mo 6.68 3.86 -7.95; Mo -2.11 3.58 10.50; Mo 2.34 3.58 10.50; Mo -4.34 -0.28 10.50; Mo -2.22 3.84 -10.72; Mo 2.23 3.84 -10.72; Mo -4.45 -0.01 -10.72; Mo -2.12 1.02 11.39; Mo 2.34 1.02 11.39; Mo -2.23 1.28 -11.42; Mo 2.23 1.28 -11.42; Mo 0.00 -2.58 -11.42; Mo 0.11 -2.84 11.39; Mo -4.34 -2.84 11.39; Mo -4.45 -2.58 -11.42; Mo 0.11 2.30 12.32; Mo -2.11 -1.56 12.32; Mo 2.34 -1.56 12.32; Mo 0.06 2.44 -12.63; Mo -2.17 -1.42 -12.63; Mo 2.29 -1.42 -12.63; Mo 0.11 -0.26 13.27; Mo 4.57 2.30 12.32; Mo 4.51 2.44 -12.63; Mo -2.12 3.60 13.27; Mo 2.34 3.60 13.27; Mo -4.35 -0.26 13.27; Mo -2.12 1.02 -13.84; Mo 2.34 1.02 -13.84; Mo 0.11 -2.84 -13.84; Mo -4.34 -2.84 -13.84"}, "run_times": ["relaxations with the learned potential PET-MAD, which propose the guest's sites, 3 runs (120 to 128 atoms): 53 to 73 s each on 16 vCPUs (AMD EPYC, Intel Xeon).", "r²SCAN relaxation, 5 runs (120 to 128 atoms): 177 to 1,071 s each on 8 vCPUs (AMD EPYC, AMD EPYC 9755).", "r²SCAN relaxation, 12 runs (120 to 129 atoms): 314 to 1,449 s each on 16 vCPUs (AMD EPYC, AMD EPYC 9755, Intel Xeon, Intel Xeon 6975P-C).", "r²SCAN single point, with a search for lower electronic states, in the DFT code, 2 runs (128 atoms): 340 to 729 s each on 16 vCPUs (AMD EPYC, AMD EPYC 9755).", "PBEsol stresses of the perfect crystal, for its lattice, in the DFT code (1 atoms): 5 s on 16 vCPUs (AMD EPYC).", "PBEsol single point, with a search for lower electronic states, in the DFT code (128 atoms): 242 s on 16 vCPUs (Intel Xeon).", "PBEsol single point, with a search for lower electronic states, in the DFT code, 2 runs (120 to 128 atoms): 25 s each on one H200.", "RPBE stresses of the perfect crystal, for its lattice, in the DFT code (1 atoms): 4 s on 16 vCPUs (AMD EPYC).", "RPBE single point, with a search for lower electronic states, in the DFT code (128 atoms): 382 s on 16 vCPUs (Intel Xeon).", "RPBE single point, with a search for lower electronic states, in the DFT code, 3 runs (120 to 128 atoms): 15 to 25 s each on one H200.", "r²SCAN single point, with a search for lower electronic states, in the DFT code, 2 runs (120 atoms): 47 to 62 s each on one H200.", "r²SCAN single point, with a search for lower electronic states, in the DFT code, 10 runs (120 atoms): 32 to 52 s each on one H100.", "PBEsol single point, with a search for lower electronic states, in the DFT code, 4 runs (120 atoms): 22 to 37 s each on one H100.", "RPBE single point, with a search for lower electronic states, in the DFT code, 3 runs (120 atoms): 22 to 40 s each on one H100.", "r²SCAN relaxation, in which at least one calculation stopped for want of memory: 527 s on 8 vCPUs (AMD EPYC).", "r²SCAN relaxation (120 atoms): 19 s on one H200.", "r²SCAN relaxation (121 atoms): 27 s on one H100."]}